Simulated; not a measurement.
{"material": "Cmcm MgTi₂O₅(001) on F-43m AlSb(110)", "family": "junctions of semiconductors and insulators", "design": {"substrate": "AlSb", "film": "MgTi2O5", "fit": 1}, "method": "One abrupt interface between two stoichiometric slabs in vacuum, at 0 K, with the film strained to the substrate. Indices are on the axes of each space group's standard setting. Each crystal was relaxed beforehand in r²SCAN+rVV10 in VASP. The learned potential PET-MAD ranked its faces and endings, and with D3 chose the arrangement, and but for magnetic metals and some other magnets set the film's thinning and inner displacements and each slab's far face, which DFT holds as they are. r²SCAN+rVV10 in our DFT code (PAW, 480 eV, dipole correction) relaxed up to 6 Å on each side of the interface, and the same atoms of each slab alone, for up to three pairs of endings. The values are those of the pair with the highest work of separation less the cost of its two cuts, which is the potential's less what the bare slabs gain in DFT. Band edges are those of the unstrained bulk crystals in HSE06, plus any spin–orbit shift from r²SCAN in VASP, lined up by the atoms' potentials in each slab's middle, and followed to the interface along any field there.", "check_against_measurements": {"summary": "The valence offsets were compared with published measurements on 103 pairs, whatever face was measured, and the conduction offsets on 40, many of them derived from measured gaps. They were 0.91 and 0.93 eV off (root mean square). Half of the valence offsets were within 0.38 eV, but 19 missed by over 1 eV, and the worst by 3.9 eV. Sorted afterwards, those with a face that is said to be made neutral by a partly filled plane, or with a warning of a field, did no better than predicting no change, and those with a gap of over 6 eV were about 1.2 eV off. The work and the dipole are unchecked. About a fifth of the library was added after this comparison: most of its magnets, ordered alloys and semimetals, every crystal of over 24 atoms, and those with Pr, Nd or a noble gas.", "properties": {"valence offset": {"bar": "missed, with a mean error in a change of 0.92 eV, against a bar of 0.35 and 1.76 for predicting no change", "least_change_taken_as_resolved": "0.95 eV"}, "conduction offset": {"bar": "missed, with a mean error in a change of 0.70 eV, against a bar of 0.35 and 1.42 for predicting no change", "least_change_taken_as_resolved": "0.95 eV"}}}, "known_limit": "Our DFT code often warns that a k-mesh, which is shifted off Γ, lacks the crystal's symmetry. For 107 bulk crystals with that warning, the HSE06 gaps were within 0.1 eV of VASP's. Its effect on the slabs is untested.", "warnings": ["Nothing tests how far the two crystals would react in time, or whether this interface could be grown. Other faces, endings or oxygen contents can give very different values."], "caution": "Some of these results are doubtful; see the notes after them.", "substrate": {"formula": "AlSb", "space_group": "F-43m", "lattice_lengths_A": [6.165, 6.165, 6.165], "face": "(110)", "cells_in_the_ending": 1, "outer_planes_before_relaxing": "AlSb, AlSb at 2.2 Å", "on_the_relaxed_bare_face": "each element's outermost atom lies at a depth of 0.0 Å for Sb and 0.8 Å for Al", "hse06_gap_eV": 1.55, "r2scan_rvv10_gap_without_spin_orbit_coupling_eV": 1.45, "spin_orbit_coupling_included": true, "bare_ionisation_energy_eV": 5.07, "bare_electron_affinity_eV": 3.51}, "film": {"formula": "MgTi2O5", "space_group": "Cmcm", "lattice_lengths_A": [3.732, 9.705, 9.969], "face": "(001)", "cells_in_the_ending": 1, "outer_planes_before_relaxing": "O, TiO at 0.5 Å, TiO at 1.8 Å, O at 2.3 Å", "on_the_relaxed_bare_face": "each element's outermost atom lies at a depth of 0.0 Å for O, 0.6 Å for Ti and 3.6 Å for Mg", "note": "The lattice lengths are the unstrained crystal's, and the bare levels the strained film's.", "hse06_gap_eV": 4.45, "r2scan_rvv10_gap_without_spin_orbit_coupling_eV": 3.23, "spin_orbit_coupling_included": false, "bare_ionisation_energy_eV": 8.0, "bare_electron_affinity_eV": 3.55}, "fit": "6 cells of MgTi₂O₅(001) on 4 of AlSb(110), with [100] along [1-1-2], in 107.5 Å² and 280 atoms; the film is strained by +2.2% and −3.2% in the plane and +0.4% along its normal", "values": {"valence_offset_eV": -3.87, "conduction_offset_eV": -0.97, "work_of_separation_J_per_m2": 0.72, "shortest_distance_across_A": 1.76, "interface_dipole_eV": -0.93, "alignment": "staggered (type II), with the lower conduction edge in MgTi₂O₅ and the higher valence edge in AlSb"}, "standard_errors": {"valence_offset_eV": 0.2, "conduction_offset_eV": 0.2, "interface_dipole_eV": 0.2}, "definitions": {"valence_offset_eV": "The film's valence edge less the substrate's.", "conduction_offset_eV": "The film's conduction edge less the substrate's.", "work_of_separation_J_per_m2": "The energy to part the interface into two relaxed slabs, with the film still strained.", "shortest_distance_across_A": "The shortest distance between an atom of the substrate and one of the film.", "interface_dipole_eV": "How far joining raises the film's levels against the substrate's, from where a common vacuum level puts them.", "standard_errors": "Rough allowances for tied endings, a field in a slab, charge in r²SCAN's bands or a semimetal's gap on the k-mesh. They aren't statistical, and leave out the method's own error."}, "search": ["the learned potential PET-MAD, with D3's dispersion, relaxed 32 placings of 2 pairs of endings, and has a work of separation of 0.76 J/m² for this one", "AlSb ends, before relaxing and in one cell of its face, in AlSb, AlSb at 2.2 Å", "MgTi₂O₅ ends, before relaxing and in one cell of its face, in O, TiO at 0.5 Å, TiO at 1.8 Å, O at 2.3 Å"], "other_endings": ["in the same DFT with MgTi₂O₅ ending in MgO, O at 1.4 Å, TiO at 1.8 Å, which ranks 0.07 J/m² behind: valence offset −3.63 eV, conduction offset −0.73 eV, dipole −2.58 eV and work of separation 0.65 J/m², with a bare ionisation energy of 6.12 eV for MgTi₂O₅ and O–Al nearest across (its joined cell's furthest atom, of Al, moved 0.85 Å)"], "bonding": "shortest distance across 1.76 Å (O–Al, the film's atom first); contacts within 1.17 times their covalent radii and 0.7 Å of both atoms' shortest: O–Al 2.8 per nm² at 1.76–1.78 Å, Ti–Sb 3.7 per nm² at 2.87–3.28 Å", "structure": {"cell_A": [[4.359, 6.165, 0.0], [-13.078, 6.165, 0.0], [0.0, 0.0, 56.0]], "symbols": "Al Sb Al Sb Al Sb Al Sb Al Sb Al Sb Al Sb Al Sb Al Sb Al Sb Al Sb Al Sb Al Sb Al Sb Al Sb Al Sb Al Sb Al Sb Al Sb Al Sb Al Sb Al Sb Al Sb Al Sb Al Sb Al Sb Al Sb Al Sb Al Sb Al Sb Al Sb Al Sb Al Sb Al Sb Al Sb Al Sb Al Sb Al Sb Al Sb Al Sb Al Sb Al Sb Al Sb Al Sb Mg O O Ti O O Ti O Mg O O Ti O O Ti O Mg O O Ti O O Ti O Mg O O Ti O O Ti O Mg O O Ti O O Ti O Mg O O Ti O O Ti O Mg O O Ti O O Ti O Mg O O Ti O O Ti O Mg O O Ti O O Ti O Mg O O Ti O O Ti O Mg O O Ti O O Ti O Mg O O Ti O O Ti O Mg O O Ti O O Ti O Mg O O Ti O O Ti O Mg O O Ti O O Ti O Mg O O Ti O O Ti O Mg O O Ti O O Ti O Mg O O Ti O O Ti O Mg O O Ti O O Ti O Mg O O Ti O O Ti O Mg O O Ti O O Ti O Mg O O Ti O O Ti O Mg O O Ti O O Ti O Mg O O Ti O O Ti O", "substrate_atoms": 88, "positions_from_the_learned_potential_A": [[-8.73, 6.65, 7.32], [-6.54, 7.9, 6.51], [-6.54, 9.22, 8.84], [-8.72, 10.77, 8.97], [-8.72, 6.19, 11.13], [-6.54, 7.74, 11.09], [-6.54, 9.25, 13.29], [-8.72, 10.79, 13.29], [-8.72, 6.17, 15.47], [-6.54, 7.71, 15.47], [-6.54, 9.25, 17.65], [-8.72, 10.79, 17.65], [-8.72, 6.17, 19.83], [-6.54, 7.71, 19.83], [-6.54, 9.25, 22.01], [-8.72, 10.79, 22.01], [-8.75, 6.14, 24.21], [-6.6, 7.74, 24.21], [-6.63, 9.21, 26.49], [-8.74, 10.87, 26.41], [-8.86, 6.02, 28.48], [-6.54, 7.42, 28.45], [-4.37, 6.65, 7.32], [-2.18, 7.9, 6.51], [-2.18, 9.22, 8.84], [-8.72, 4.61, 8.97], [-4.36, 6.19, 11.13], [-2.18, 7.74, 11.09], [-2.18, 9.25, 13.29], [-8.72, 4.62, 13.29], [-4.36, 6.17, 15.47], [-2.18, 7.71, 15.47], [-6.54, 3.08, 17.65], [-8.72, 4.62, 17.65], [-4.36, 6.17, 19.83], [-2.18, 7.71, 19.83], [-6.54, 3.08, 22.01], [-8.72, 4.62, 22.01], [-4.41, 6.22, 24.14], [-2.18, 7.72, 24.22], [-2.2, 9.19, 26.51], [-8.77, 4.5, 26.31], [-4.21, 6.45, 27.94], [-2.18, 7.84, 28.85], [-0.01, 0.49, 7.32], [-10.9, 7.9, 6.51], [-10.9, 9.22, 8.84], [0.0, 4.61, 8.97], [-0.0, 0.02, 11.13], [-10.9, 7.74, 11.09], [2.18, 3.08, 13.29], [0.0, 4.62, 13.29], [-0.0, 0.0, 15.47], [-10.9, 7.71, 15.47], [2.18, 3.08, 17.65], [0.0, 4.62, 17.65], [4.36, 6.17, 19.83], [-10.9, 7.71, 19.83], [2.18, 3.08, 22.01], [0.0, 4.62, 22.01], [-13.04, 6.16, 24.2], [-10.89, 7.74, 24.22], [-10.86, 9.27, 26.45], [0.08, 4.72, 26.28], [-0.18, 0.37, 28.42], [-10.86, 7.74, 28.59], [-0.01, 6.65, 7.32], [-2.18, 1.73, 6.51], [-2.18, 3.06, 8.84], [-4.36, 4.61, 8.97], [-0.0, 6.19, 11.13], [-2.18, 1.57, 11.09], [-2.18, 3.08, 13.29], [-4.36, 4.62, 13.29], [-0.0, 6.17, 15.47], [-2.18, 1.54, 15.47], [-2.18, 3.08, 17.65], [-4.36, 4.62, 17.65], [0.0, 6.17, 19.83], [-2.18, 1.54, 19.83], [-2.18, 3.08, 22.01], [-4.36, 4.62, 22.01], [0.04, 6.22, 24.14], [-2.12, 1.56, 24.17], [-2.08, 3.17, 26.32], [-4.35, 4.52, 26.19], [0.14, 6.49, 28.27], [-2.23, 2.05, 28.64], [-6.13, 5.05, 49.38], [-5.5, 6.92, 49.49], [-4.81, 4.23, 48.26], [-6.23, 7.43, 47.78], [-6.98, 5.64, 47.64], [-4.82, 6.47, 46.44], [-5.52, 4.66, 46.38], [-6.98, 7.87, 45.94], [-5.76, 7.11, 44.57], [-6.21, 5.12, 44.57], [-7.0, 7.83, 43.2], [-5.53, 4.69, 42.74], [-4.84, 6.48, 42.7], [-6.96, 5.62, 41.44], [-6.27, 7.42, 41.4], [-4.79, 4.27, 40.93], [-6.04, 4.99, 39.56], [-5.59, 6.98, 39.56], [-4.79, 4.28, 38.2], [-6.26, 7.42, 37.73], [-6.96, 5.62, 37.69], [-4.84, 6.48, 36.43], [-5.53, 4.68, 36.39], [-7.0, 7.83, 35.93], [-5.73, 7.05, 34.6], [-6.16, 5.09, 34.53], [-6.86, 7.78, 33.22], [-5.42, 4.66, 32.59], [-4.73, 6.43, 32.71], [-6.81, 5.62, 31.42], [-6.17, 7.45, 31.41], [-4.64, 4.2, 30.85], [-11.22, 6.08, 49.38], [-10.59, 7.95, 49.49], [-9.89, 5.25, 48.26], [-11.32, 8.45, 47.78], [-12.06, 6.67, 47.64], [-9.91, 7.49, 46.44], [-10.6, 5.69, 46.38], [1.02, 2.73, 45.94], [-10.84, 8.14, 44.57], [-11.29, 6.15, 44.57], [1.0, 2.69, 43.2], [-10.61, 5.71, 42.74], [-9.92, 7.51, 42.7], [-12.04, 6.65, 41.44], [-11.35, 8.45, 41.4], [-9.88, 5.3, 40.93], [-11.12, 6.01, 39.56], [-10.68, 8.01, 39.56], [-9.88, 5.3, 38.2], [-11.35, 8.44, 37.73], [-12.04, 6.65, 37.69], [-9.92, 7.51, 36.43], [-10.61, 5.71, 36.39], [0.99, 2.69, 35.93], [-10.79, 8.18, 34.63], [-11.36, 6.19, 34.59], [1.09, 2.6, 33.23], [-10.67, 5.74, 32.91], [-9.76, 7.39, 32.82], [-11.71, 6.43, 31.52], [-11.25, 8.36, 31.43], [-8.95, 4.95, 29.89], [1.14, 7.11, 49.38], [-2.6, 2.81, 49.49], [2.46, 6.28, 48.26], [-3.32, 3.32, 47.78], [0.29, 7.7, 47.64], [-1.91, 2.36, 46.44], [1.75, 6.71, 46.38], [-4.07, 3.76, 45.94], [-2.85, 3.0, 44.57], [1.06, 7.18, 44.57], [-4.09, 3.72, 43.2], [1.74, 6.74, 42.74], [-1.93, 2.37, 42.7], [0.31, 7.67, 41.44], [-3.36, 3.31, 41.4], [2.47, 6.33, 40.93], [1.23, 7.04, 39.56], [-2.69, 2.87, 39.56], [2.47, 6.33, 38.2], [-3.36, 3.31, 37.73], [0.31, 7.67, 37.69], [-1.93, 2.37, 36.43], [1.74, 6.74, 36.39], [-4.09, 3.72, 35.93], [-2.81, 3.08, 34.59], [0.97, 7.2, 34.55], [-3.98, 3.7, 33.14], [1.63, 6.82, 32.87], [-1.83, 2.3, 32.79], [0.54, 7.57, 31.52], [-3.24, 3.29, 31.38], [3.84, 5.53, 29.82], [-3.95, 8.14, 49.38], [-7.68, 3.84, 49.49], [-2.63, 7.31, 48.26], [-8.41, 4.34, 47.78], [-4.8, 8.72, 47.64], [-7.0, 3.38, 46.44], [-3.34, 7.74, 46.38], [-9.16, 4.78, 45.94], [-7.94, 4.03, 44.57], [-4.03, 8.2, 44.57], [-9.18, 4.75, 43.2], [-3.35, 7.77, 42.74], [-7.02, 3.4, 42.7], [-4.78, 8.7, 41.44], [-8.44, 4.34, 41.4], [-2.62, 7.36, 40.93], [-3.86, 8.07, 39.56], [-7.77, 3.9, 39.56], [-2.61, 7.36, 38.2], [-8.44, 4.33, 37.73], [-4.78, 8.7, 37.69], [-7.02, 3.4, 36.43], [-3.35, 7.77, 36.39], [-9.18, 4.74, 35.93], [-7.91, 4.1, 34.51], [-4.0, 8.24, 34.52], [-9.15, 4.71, 32.87], [-3.38, 7.78, 32.8], [-6.89, 3.36, 32.62], [-4.52, 8.54, 31.36], [-8.2, 4.26, 31.33], [0.05, 5.56, 29.77], [-9.04, 9.16, 49.38], [-8.41, 11.03, 49.49], [-7.71, 8.34, 48.26], [-9.14, 11.54, 47.78], [-9.88, 9.75, 47.64], [-7.73, 10.58, 46.44], [-8.42, 8.77, 46.38], [3.2, 5.81, 45.94], [-8.66, 11.22, 44.57], [-9.11, 9.23, 44.57], [3.18, 5.77, 43.2], [-8.43, 8.8, 42.74], [-7.74, 10.59, 42.7], [-9.86, 9.73, 41.44], [-9.17, 11.53, 41.4], [-7.7, 8.38, 40.93], [-8.94, 9.1, 39.56], [-8.5, 11.09, 39.56], [-7.7, 8.39, 38.2], [-9.17, 11.53, 37.73], [-9.86, 9.73, 37.69], [-7.74, 10.59, 36.43], [-8.43, 8.79, 36.39], [3.17, 5.77, 35.93], [-8.74, 11.21, 34.54], [-9.11, 9.25, 34.59], [3.19, 5.87, 32.87], [-8.36, 8.66, 32.76], [-7.66, 10.5, 32.84], [-9.83, 9.63, 31.59], [-8.92, 11.27, 31.47], [-7.57, 8.5, 31.05], [-1.04, 4.03, 49.38], [-0.42, 5.9, 49.49], [0.28, 3.2, 48.26], [-1.14, 6.4, 47.78], [-1.89, 4.61, 47.64], [0.27, 5.44, 46.44], [-0.43, 3.63, 46.38], [-1.89, 6.84, 45.94], [-0.67, 6.09, 44.57], [-1.12, 4.09, 44.57], [-1.91, 6.8, 43.2], [-0.44, 3.66, 42.74], [0.25, 5.46, 42.7], [-1.87, 4.59, 41.44], [-1.18, 6.39, 41.4], [0.29, 3.25, 40.93], [-0.95, 3.96, 39.56], [-0.51, 5.95, 39.56], [0.29, 3.25, 38.2], [-1.18, 6.39, 37.73], [-1.87, 4.59, 37.69], [0.25, 5.46, 36.43], [-0.44, 3.66, 36.39], [-1.91, 6.8, 35.93], [-0.81, 6.08, 34.46], [-1.09, 4.11, 34.55], [-1.88, 6.85, 32.82], [-0.37, 3.49, 32.67], [0.34, 5.34, 32.66], [-1.81, 4.51, 31.46], [-0.76, 6.07, 31.22], [0.33, 2.98, 30.98]], "relaxed_positions_A": [[-8.73, 6.65, 7.32], [-6.54, 7.9, 6.51], [-6.54, 9.22, 8.84], [-8.72, 10.77, 8.97], [-8.72, 6.19, 11.13], [-6.54, 7.74, 11.09], [-6.54, 9.25, 13.29], [-8.72, 10.79, 13.29], [-8.72, 6.17, 15.47], [-6.54, 7.71, 15.47], [-6.54, 9.25, 17.65], [-8.72, 10.79, 17.65], [-8.72, 6.17, 19.83], [-6.54, 7.71, 19.83], [-6.54, 9.25, 22.01], [-8.72, 10.79, 22.01], [-8.74, 6.14, 24.2], [-6.6, 7.73, 24.22], [-6.59, 9.2, 26.48], [-8.72, 10.86, 26.43], [-8.85, 6.02, 28.48], [-6.52, 7.41, 28.51], [-4.37, 6.65, 7.32], [-2.18, 7.9, 6.51], [-2.18, 9.22, 8.84], [-8.72, 4.61, 8.97], [-4.36, 6.19, 11.13], [-2.18, 7.74, 11.09], [-2.18, 9.25, 13.29], [-8.72, 4.62, 13.29], [-4.36, 6.17, 15.47], [-2.18, 7.71, 15.47], [-6.54, 3.08, 17.65], [-8.72, 4.62, 17.65], [-4.36, 6.17, 19.83], [-2.18, 7.71, 19.83], [-6.54, 3.08, 22.01], [-8.72, 4.62, 22.01], [-4.4, 6.22, 24.14], [-2.17, 7.71, 24.22], [-2.18, 9.19, 26.47], [-8.75, 4.51, 26.32], [-4.2, 6.37, 28.04], [-2.22, 7.9, 28.9], [-0.01, 0.49, 7.32], [-10.9, 7.9, 6.51], [-10.9, 9.22, 8.84], [0.0, 4.61, 8.97], [-0.0, 0.02, 11.13], [-10.9, 7.74, 11.09], [2.18, 3.08, 13.29], [0.0, 4.62, 13.29], [0.0, 0.0, 15.47], [-10.9, 7.71, 15.47], [2.18, 3.08, 17.65], [0.0, 4.62, 17.65], [4.36, 6.17, 19.83], [-10.9, 7.71, 19.83], [2.18, 3.08, 22.01], [0.0, 4.62, 22.01], [-13.03, 6.15, 24.19], [-10.89, 7.74, 24.23], [-10.87, 9.3, 26.44], [0.07, 4.73, 26.3], [-0.18, 0.35, 28.41], [-10.87, 7.75, 28.6], [-0.01, 6.65, 7.32], [-2.18, 1.73, 6.51], [-2.18, 3.06, 8.84], [-4.36, 4.61, 8.97], [-0.0, 6.19, 11.13], [-2.18, 1.57, 11.09], [-2.18, 3.08, 13.29], [-4.36, 4.62, 13.29], [0.0, 6.17, 15.47], [-2.18, 1.54, 15.47], [-2.18, 3.08, 17.65], [-4.36, 4.62, 17.65], [0.0, 6.17, 19.83], [-2.18, 1.54, 19.83], [-2.18, 3.08, 22.01], [-4.36, 4.62, 22.01], [0.05, 6.21, 24.13], [-2.11, 1.55, 24.18], [-2.08, 3.18, 26.3], [-4.33, 4.53, 26.21], [0.1, 6.52, 28.27], [-2.24, 2.06, 28.64], [-6.13, 5.05, 49.35], [-5.5, 6.92, 49.47], [-4.81, 4.22, 48.24], [-6.23, 7.42, 47.76], [-6.97, 5.64, 47.62], [-4.82, 6.46, 46.42], [-5.52, 4.65, 46.36], [-6.97, 7.86, 45.91], [-5.76, 7.11, 44.55], [-6.2, 5.12, 44.55], [-7.0, 7.82, 43.18], [-5.53, 4.68, 42.72], [-4.83, 6.48, 42.68], [-6.96, 5.61, 41.41], [-6.26, 7.41, 41.37], [-4.79, 4.27, 40.91], [-6.04, 4.98, 39.54], [-5.59, 6.97, 39.54], [-4.79, 4.27, 38.17], [-6.26, 7.41, 37.71], [-6.96, 5.61, 37.67], [-4.83, 6.48, 36.4], [-5.53, 4.68, 36.36], [-7.0, 7.82, 35.9], [-5.72, 7.03, 34.56], [-6.15, 5.08, 34.54], [-6.91, 7.72, 33.22], [-5.41, 4.64, 32.53], [-4.73, 6.42, 32.68], [-6.82, 5.62, 31.38], [-6.18, 7.46, 31.37], [-4.63, 4.2, 30.82], [-11.22, 6.08, 49.35], [-10.59, 7.95, 49.47], [-9.89, 5.25, 48.24], [-11.31, 8.45, 47.76], [-12.06, 6.66, 47.62], [-9.91, 7.49, 46.42], [-10.6, 5.68, 46.36], [1.02, 2.72, 45.91], [-10.84, 8.14, 44.55], [-11.29, 6.14, 44.55], [1.0, 2.69, 43.18], [-10.61, 5.71, 42.72], [-9.92, 7.51, 42.68], [-12.04, 6.64, 41.41], [-11.35, 8.44, 41.37], [-9.88, 5.3, 40.91], [-11.12, 6.01, 39.54], [-10.68, 8.0, 39.54], [-9.88, 5.3, 38.17], [-11.35, 8.44, 37.71], [-12.04, 6.64, 37.67], [-9.92, 7.51, 36.4], [-10.61, 5.71, 36.36], [0.99, 2.68, 35.9], [-10.79, 8.17, 34.59], [-11.34, 6.17, 34.58], [1.06, 2.57, 33.22], [-10.67, 5.73, 32.88], [-9.79, 7.39, 32.8], [-11.71, 6.41, 31.49], [-11.24, 8.35, 31.39], [-9.02, 4.98, 29.91], [1.14, 7.1, 49.35], [-2.59, 2.81, 49.47], [2.46, 6.28, 48.24], [-3.32, 3.31, 47.76], [0.29, 7.69, 47.62], [-1.91, 2.35, 46.42], [1.75, 6.71, 46.36], [-4.07, 3.75, 45.91], [-2.85, 3.0, 44.55], [1.06, 7.17, 44.55], [-4.09, 3.71, 43.18], [1.74, 6.74, 42.72], [-1.93, 2.37, 42.68], [0.31, 7.67, 41.41], [-3.36, 3.3, 41.37], [2.47, 6.33, 40.91], [1.23, 7.04, 39.54], [-2.68, 2.86, 39.54], [2.47, 6.33, 38.17], [-3.36, 3.3, 37.71], [0.31, 7.67, 37.67], [-1.93, 2.37, 36.4], [1.74, 6.73, 36.36], [-4.09, 3.71, 35.9], [-2.81, 3.07, 34.55], [0.98, 7.19, 34.54], [-3.99, 3.68, 33.11], [1.64, 6.81, 32.85], [-1.83, 2.3, 32.76], [0.55, 7.56, 31.5], [-3.22, 3.27, 31.34], [3.76, 5.58, 29.84], [-3.95, 8.13, 49.35], [-7.68, 3.84, 49.47], [-2.63, 7.3, 48.24], [-8.41, 4.34, 47.76], [-4.79, 8.72, 47.62], [-7.0, 3.38, 46.42], [-3.34, 7.74, 46.36], [-9.15, 4.78, 45.91], [-7.94, 4.03, 44.55], [-4.02, 8.2, 44.55], [-9.18, 4.74, 43.18], [-3.35, 7.76, 42.72], [-7.01, 3.4, 42.68], [-4.78, 8.7, 41.41], [-8.44, 4.33, 41.37], [-2.61, 7.35, 40.91], [-3.86, 8.06, 39.54], [-7.77, 3.89, 39.54], [-2.61, 7.35, 38.17], [-8.44, 4.33, 37.71], [-4.78, 8.7, 37.67], [-7.01, 3.4, 36.4], [-3.35, 7.76, 36.36], [-9.18, 4.74, 35.9], [-7.9, 4.1, 34.46], [-4.0, 8.23, 34.51], [-9.14, 4.72, 32.86], [-3.38, 7.78, 32.77], [-6.89, 3.37, 32.62], [-4.56, 8.56, 31.37], [-8.2, 4.27, 31.29], [0.06, 5.56, 29.75], [-9.04, 9.16, 49.35], [-8.41, 11.03, 49.47], [-7.71, 8.33, 48.24], [-9.13, 11.53, 47.76], [-9.88, 9.75, 47.62], [-7.73, 10.57, 46.42], [-8.42, 8.76, 46.36], [3.2, 5.81, 45.91], [-8.66, 11.22, 44.55], [-9.11, 9.23, 44.55], [3.18, 5.77, 43.18], [-8.43, 8.79, 42.72], [-7.74, 10.59, 42.68], [-9.86, 9.72, 41.41], [-9.17, 11.52, 41.37], [-7.7, 8.38, 40.91], [-8.94, 9.09, 39.54], [-8.5, 11.08, 39.54], [-7.7, 8.38, 38.17], [-9.17, 11.52, 37.71], [-9.86, 9.72, 37.67], [-7.74, 10.59, 36.4], [-8.43, 8.79, 36.36], [3.17, 5.77, 35.9], [-8.73, 11.21, 34.51], [-9.12, 9.25, 34.59], [3.2, 5.85, 32.86], [-8.36, 8.65, 32.74], [-7.66, 10.5, 32.84], [-9.86, 9.63, 31.58], [-8.92, 11.26, 31.44], [-7.58, 8.57, 31.05], [-1.04, 4.02, 49.35], [-0.41, 5.89, 49.47], [0.28, 3.19, 48.24], [-1.14, 6.39, 47.76], [-1.89, 4.61, 47.62], [0.27, 5.43, 46.42], [-0.43, 3.63, 46.36], [-1.89, 6.83, 45.91], [-0.67, 6.08, 44.55], [-1.12, 4.09, 44.55], [-1.91, 6.8, 43.18], [-0.44, 3.65, 42.72], [0.25, 5.45, 42.68], [-1.87, 4.59, 41.41], [-1.18, 6.39, 41.37], [0.29, 3.24, 40.91], [-0.95, 3.95, 39.54], [-0.5, 5.95, 39.54], [0.29, 3.24, 38.17], [-1.18, 6.38, 37.71], [-1.87, 4.59, 37.67], [0.25, 5.45, 36.4], [-0.44, 3.65, 36.36], [-1.91, 6.79, 35.9], [-0.81, 6.07, 34.42], [-1.1, 4.1, 34.56], [-1.89, 6.85, 32.81], [-0.35, 3.48, 32.64], [0.34, 5.34, 32.66], [-1.83, 4.52, 31.43], [-0.76, 6.06, 31.18], [0.33, 3.0, 30.96]], "largest_force_eV_per_A": 0.037}, "notes_on_the_results": {"warnings": ["In r²SCAN's narrower gaps the two crystals' bands overlap, so charge that passes between them may make the offsets too small.", "The joined cell has rearranged, moving an atom of O in MgTi₂O₅ by 3.4 Å, and another search could end elsewhere.", "The crystals have begun to react or mix, and the values include that. These atoms have lost at least half of their shortest bonds to their own crystal, and are bonded to the other: 3 O of MgTi₂O₅ (from Ti to Al)."]}, "run_times": ["structure search with the learned potential PET-MAD and D3 (280 atoms): 1,063 s on 16 vCPUs (AMD EPYC).", "r²SCAN+rVV10 potentials and edges of a bulk crystal in our DFT code, 2 runs (2 to 16 atoms): 8 to 15 s each on 16 vCPUs (AMD EPYC, Intel Xeon).", "HSE06 band edges of a bulk crystal in our DFT code, 2 runs (2 to 16 atoms): 15 to 21 s each on 16 vCPUs (AMD EPYC, Intel Xeon).", "r²SCAN+rVV10 relaxation of a slab in our DFT code, 5 runs (88 to 280 atoms): 53 to 816 s each on 16 vCPUs (AMD EPYC, Intel Xeon).", "r²SCAN+rVV10 single point of a slab in our DFT code, 5 runs (88 to 280 atoms): 103 to 779 s each on 16 vCPUs (AMD EPYC, Intel Xeon)."]}